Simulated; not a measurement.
{"series": "Thermal ALD from Co(CH2CHCH2)(CO)3 and SiH4 and then H2", "what_changes": "the film or its face", "about": "These values are gathered from the members' own records, and the series may have further members that aren't given here. A pair of members is compared in the methods that have both. The methods disagree on it if two put it in opposite orders, each by more than any stated margin, and it's otherwise too close to tell if one is within that margin. Signs are counted likewise. A percentage is null where the mean size is within the margin. Agreement between methods doesn't show that they're right.", "quantities": [{"quantity": "the lowest temperature at which the film grows, limited or not, in K", "methods_and_checks": ["Our own mean-field simulations of thermal ALD on one face of the film, every 25 °C from 50 to 650 °C, with rate constants from plane-wave DFT: rev-vdW-DF2's structures and vibrations, and each functional's single points. Doses are 10 Pa of the precursor for 2 s and 100 Pa of each co-reactant for 10 s. optB88-vdW is close kin to rev-vdW-DF2, and RPBE has no dispersion, which can give a molecule a false barrier to landing. The model has only the film's own surface and buries free carbon only where a quantity says so, so it can miss the decomposition that ends a real window. It assumes that by-products never return, so that an uphill cycle can run, that a dose of Si or B limits itself, and that just one layer of a compound film can react in a cycle, and mixes freely. It also assumes that H and a co-reactant's own species don't crowd the precursor's, though in DFT's layers they do. Many windows rest on that, so a note gives rev-vdW-DF2's value with shared crowding where it differs. Each cycle has its own list of steps, whose choice can change a carbon-bearing precursor's growth hundreds of times, and decide whether there is any. A full layer can jam, since a step's products need their whole size in it, which can give a false lack of growth. Growth can be very sensitive to those sizes: making one residue 7% smaller cut one cycle's a hundredfold, and giving fragments that differ only in H their own sizes, in place of one, moved some onsets by over 200 K, in several functionals alike. Growth counts as the film's where it's near its composition, the precursor doesn't go on depositing with its residues, and no one foreign solid stays favoured, with over one atom a nm² of its foreign elements on the face, through all the doses (in unlimited growth, the precursor's) of the last cycle, or of most of the last ones where they swing. One usually is after some dose, so a real film may be impure. Growth doesn't count as self-limited where a longer dose of the precursor, or of a co-reactant with Al or Zn, was found to raise the deposit steeply, to several layers. All four functionals put every checked deposition from a halide, a carbonyl or RuO4 too far uphill, by about half of its enthalpy's mean size, so a lack of growth, or etching, may be false even where they agree. This model missed our pass mark against published processes (70% of each outcome right, and temperatures within 50 K, better than guessing their median and 75% in order). So did an earlier version, whose cases guided its changes. It ran at its own doses, on flat faces, and is fitted to no case, but wasn't built blind to any. Growth counted, self-limited or not, at any temperature that the paper tried, unless one foreign solid stayed favoured. The figures are rev-vdW-DF2's. Its new cases are too few for a pass. Of 6 processes that grew the metal, it grew it in 3, but all of those are just old cases with one more dose. In 6 that grew an oxide or a nitride, it grew no metal, but nothing else either. For 7 precursors, its temperatures of decomposition were a mean 219 K from the published ones (42% of the absolute temperature; +162 K with its sign), or 120 K (23%; +40 K) if their carbon can become graphite, against 85 K for guessing their median. Many of the published ones are only upper bounds, and one is disputed. On the old cases, which are no test of the changes, it grew the metal in 19 of the 24 that did (RPBE in 4, and rev-vdW-DF2 in 2 if every adsorbate crowds every other), and wrongly in 3 of the 11 that didn't. It was off by 78 K (16%; +58 K) in 18 lowest reported temperatures of growth, against 47 K for guessing, and by 267 K (50%; +255 K) in 8 of decomposition, or 126 K (24%; +37 K) with graphite, against 86 K. Temperatures outside 50 to 650 °C count as those ends, and without graphite 9 of the 15 precursors didn't decompose below 650 °C. Most of the processes that grew the metal burn the ligands of Ru, Rh or Ir, and none confirms the model's growth from a chloride, or of a silicide or an aluminide. The model also missed our pass mark on published processes for Co, Cu, Ni, Pt, W and four nitrides, with no silicide or aluminide among them. They were listed beforehand, but the model was then changed after runs on closely related cycles, and a few weren't calculated. In rev-vdW-DF2 it grew the metal in 13 of 15 that did (7 if every adsorbate crowds every other, and 4 in RPBE), though two of those were only a Cu precursor's own decomposition. The count stayed at 13 until more of nitrogen's steps were added, which made it 14, but that came after these results had been seen, so the gain is no test. It grew the metal in just 2 of 12 more that had been set aside as poorer tests. It grew a conducting nitride in 2 of 10 that did, and only from 450 °C. Of 28 that gave an oxide, another nitride or nothing, it wrongly grew the conductor in 11 (4 with that crowding), and nothing in 14. With O₂ or O₃ as the only co-reactant, all 12 processes of Co, Cu, Ni and W really gave oxides, but it gave the metal in 7. It was off by a mean 122 K (23% of the absolute temperature; +89 K with its sign) in 11 lowest reported temperatures of growth, most of all on the nitrides, against 79 K for guessing their median. In 11 temperatures of decomposition, many only bounds and none on Cu or Ni, it was off by 264 K (51%; +264 K), or 135 K (26%; +84 K) with graphite, against 66 K. Those figures count as 650 °C the 2 that didn't grow below that, and the 7 that didn't decompose (1 with graphite)."], "members": [{"member": "CoSi(100)", "note": "None up to 923 K in rev-vdW-DF2, r²SCAN+rVV10, optB88-vdW and RPBE. Any metal from the precursor by itself grows at this compound face's rates, though it would soon cover the face, so such growth may be false. The precursor's carbon has no sink in the model's main runs, so any that stays shuts the face, and limits the growth by assumption. A lack of deposition by the precursor alone, or a window's upper end, is therefore no sign that it's stable. In the other limit, if its carbon can also become graphite with no barrier, which may be too easy, the precursor alone first goes on depositing at 200 °C in rev-vdW-DF2. Only bare C atoms and chains become graphite, so any other fragments can jam the face, and delay that by over 100 K. Growth counts as self-limited at 375 to 650 °C in RPBE, though it's unlimited at a lower temperature. Only thresholds tell the two apart, so it may still rise in step with the dose. In rev-vdW-DF2 at 325 to 400 °C a dose converts or removes nearly all of the main solid in the one layer within reach, so with a deeper reach it might go on."}, {"member": "CoSi₂(110)", "note": "None up to 923 K in RPBE. With shared crowding, 748 K. The cycles already deposit from 673 K in rev-vdW-DF2 (solid SiC), 648 K in r²SCAN+rVV10 (solid SiC) and 673 K in optB88-vdW (solid SiC), and only the favouring of that solid keeps this from counting. How much of it would form wasn't calculated. The precursor's carbon has no sink in the model's main runs, so any that stays shuts the face, and limits the growth by assumption. A lack of deposition by the precursor alone, or a window's upper end, is therefore no sign that it's stable. In the other limit, if its carbon can also become graphite with no barrier, which may be too easy, the precursor alone first goes on depositing at 475 °C in rev-vdW-DF2. Only bare C atoms and chains become graphite, so any other fragments can jam the face, and delay that by over 100 K.", "rev-vdW-DF2": 773.0, "r²SCAN+rVV10": 773.0, "optB88-vdW": 798.0}, {"member": "CoSi₂(111)", "note": "None up to 923 K in rev-vdW-DF2, r²SCAN+rVV10 and RPBE. With shared crowding, 548 K. The cycles already deposit from 373 K in rev-vdW-DF2 (solid SiC), 398 K in r²SCAN+rVV10 (solid C) and 423 K in optB88-vdW (solid C), and only the favouring of that solid keeps this from counting. How much of it would form wasn't calculated. Any metal from the precursor by itself grows at this compound face's rates, though it would soon cover the face, so such growth may be false. The precursor's carbon has no sink in the model's main runs, so any that stays shuts the face, and limits the growth by assumption. A lack of deposition by the precursor alone, or a window's upper end, is therefore no sign that it's stable. In the other limit, if its carbon can also become graphite with no barrier, which may be too easy, the precursor alone first goes on depositing at 250 °C in rev-vdW-DF2. Only bare C atoms and chains become graphite, so any other fragments can jam the face, and delay that by over 100 K. In rev-vdW-DF2 at 400 °C a dose converts or removes nearly all of the main solid in the one layer within reach, so with a deeper reach it might go on.", "optB88-vdW": 873.0}]}, {"quantity": "the lowest temperature at which the precursor by itself goes on depositing its metal, or a carbide, nitride, oxide or phosphide of it, in K", "methods_and_checks": ["Our own mean-field simulations of thermal ALD on one face of the film, every 25 °C from 50 to 650 °C, with rate constants from plane-wave DFT: rev-vdW-DF2's structures and vibrations, and each functional's single points. Doses are 10 Pa of the precursor for 2 s and 100 Pa of each co-reactant for 10 s. optB88-vdW is close kin to rev-vdW-DF2, and RPBE has no dispersion, which can give a molecule a false barrier to landing. The model has only the film's own surface and buries free carbon only where a quantity says so, so it can miss the decomposition that ends a real window. It assumes that by-products never return, so that an uphill cycle can run, that a dose of Si or B limits itself, and that just one layer of a compound film can react in a cycle, and mixes freely. It also assumes that H and a co-reactant's own species don't crowd the precursor's, though in DFT's layers they do. Many windows rest on that, so a note gives rev-vdW-DF2's value with shared crowding where it differs. Each cycle has its own list of steps, whose choice can change a carbon-bearing precursor's growth hundreds of times, and decide whether there is any. A full layer can jam, since a step's products need their whole size in it, which can give a false lack of growth. Growth can be very sensitive to those sizes: making one residue 7% smaller cut one cycle's a hundredfold, and giving fragments that differ only in H their own sizes, in place of one, moved some onsets by over 200 K, in several functionals alike. Growth counts as the film's where it's near its composition, the precursor doesn't go on depositing with its residues, and no one foreign solid stays favoured, with over one atom a nm² of its foreign elements on the face, through all the doses (in unlimited growth, the precursor's) of the last cycle, or of most of the last ones where they swing. One usually is after some dose, so a real film may be impure. Growth doesn't count as self-limited where a longer dose of the precursor, or of a co-reactant with Al or Zn, was found to raise the deposit steeply, to several layers. All four functionals put every checked deposition from a halide, a carbonyl or RuO4 too far uphill, by about half of its enthalpy's mean size, so a lack of growth, or etching, may be false even where they agree. This model missed our pass mark against published processes (70% of each outcome right, and temperatures within 50 K, better than guessing their median and 75% in order). So did an earlier version, whose cases guided its changes. It ran at its own doses, on flat faces, and is fitted to no case, but wasn't built blind to any. Growth counted, self-limited or not, at any temperature that the paper tried, unless one foreign solid stayed favoured. The figures are rev-vdW-DF2's. Its new cases are too few for a pass. Of 6 processes that grew the metal, it grew it in 3, but all of those are just old cases with one more dose. In 6 that grew an oxide or a nitride, it grew no metal, but nothing else either. For 7 precursors, its temperatures of decomposition were a mean 219 K from the published ones (42% of the absolute temperature; +162 K with its sign), or 120 K (23%; +40 K) if their carbon can become graphite, against 85 K for guessing their median. Many of the published ones are only upper bounds, and one is disputed. On the old cases, which are no test of the changes, it grew the metal in 19 of the 24 that did (RPBE in 4, and rev-vdW-DF2 in 2 if every adsorbate crowds every other), and wrongly in 3 of the 11 that didn't. It was off by 78 K (16%; +58 K) in 18 lowest reported temperatures of growth, against 47 K for guessing, and by 267 K (50%; +255 K) in 8 of decomposition, or 126 K (24%; +37 K) with graphite, against 86 K. Temperatures outside 50 to 650 °C count as those ends, and without graphite 9 of the 15 precursors didn't decompose below 650 °C. Most of the processes that grew the metal burn the ligands of Ru, Rh or Ir, and none confirms the model's growth from a chloride, or of a silicide or an aluminide. The model also missed our pass mark on published processes for Co, Cu, Ni, Pt, W and four nitrides, with no silicide or aluminide among them. They were listed beforehand, but the model was then changed after runs on closely related cycles, and a few weren't calculated. In rev-vdW-DF2 it grew the metal in 13 of 15 that did (7 if every adsorbate crowds every other, and 4 in RPBE), though two of those were only a Cu precursor's own decomposition. The count stayed at 13 until more of nitrogen's steps were added, which made it 14, but that came after these results had been seen, so the gain is no test. It grew the metal in just 2 of 12 more that had been set aside as poorer tests. It grew a conducting nitride in 2 of 10 that did, and only from 450 °C. Of 28 that gave an oxide, another nitride or nothing, it wrongly grew the conductor in 11 (4 with that crowding), and nothing in 14. With O₂ or O₃ as the only co-reactant, all 12 processes of Co, Cu, Ni and W really gave oxides, but it gave the metal in 7. It was off by a mean 122 K (23% of the absolute temperature; +89 K with its sign) in 11 lowest reported temperatures of growth, most of all on the nitrides, against 79 K for guessing their median. In 11 temperatures of decomposition, many only bounds and none on Cu or Ni, it was off by 264 K (51%; +264 K), or 135 K (26%; +84 K) with graphite, against 66 K. Those figures count as 650 °C the 2 that didn't grow below that, and the 7 that didn't decompose (1 with graphite)."], "members": [{"member": "CoSi(100)", "note": "With shared crowding, 448 K. Any metal from the precursor by itself grows at this compound face's rates, though it would soon cover the face, so such growth may be false. The precursor's carbon has no sink in the model's main runs, so any that stays shuts the face, and limits the growth by assumption. A lack of deposition by the precursor alone, or a window's upper end, is therefore no sign that it's stable. In the other limit, if its carbon can also become graphite with no barrier, which may be too easy, the precursor alone first goes on depositing at 200 °C in rev-vdW-DF2. Only bare C atoms and chains become graphite, so any other fragments can jam the face, and delay that by over 100 K.", "rev-vdW-DF2": 548.0, "r²SCAN+rVV10": 673.0, "optB88-vdW": 473.0, "RPBE": 548.0}, {"member": "CoSi₂(110)", "note": "No temperature can be given in rev-vdW-DF2, r²SCAN+rVV10, optB88-vdW and RPBE. With shared crowding, 773 K. The precursor's carbon has no sink in the model's main runs, so any that stays shuts the face, and limits the growth by assumption. A lack of deposition by the precursor alone, or a window's upper end, is therefore no sign that it's stable. In the other limit, if its carbon can also become graphite with no barrier, which may be too easy, the precursor alone first goes on depositing at 475 °C in rev-vdW-DF2. Only bare C atoms and chains become graphite, so any other fragments can jam the face, and delay that by over 100 K."}, {"member": "CoSi₂(111)", "note": "No temperature can be given in RPBE. With shared crowding, 548 K. Any metal from the precursor by itself grows at this compound face's rates, though it would soon cover the face, so such growth may be false. The precursor's carbon has no sink in the model's main runs, so any that stays shuts the face, and limits the growth by assumption. A lack of deposition by the precursor alone, or a window's upper end, is therefore no sign that it's stable. In the other limit, if its carbon can also become graphite with no barrier, which may be too easy, the precursor alone first goes on depositing at 250 °C in rev-vdW-DF2. Only bare C atoms and chains become graphite, so any other fragments can jam the face, and delay that by over 100 K.", "rev-vdW-DF2": 523.0, "optB88-vdW": 573.0}]}, {"quantity": "the lowest temperature at which one dose of the precursor by itself leaves a C atom a nm² in broken ligands, in K", "methods_and_checks": ["Our own mean-field simulations of thermal ALD on one face of the film, every 25 °C from 50 to 650 °C, with rate constants from plane-wave DFT: rev-vdW-DF2's structures and vibrations, and each functional's single points. Doses are 10 Pa of the precursor for 2 s and 100 Pa of each co-reactant for 10 s. optB88-vdW is close kin to rev-vdW-DF2, and RPBE has no dispersion, which can give a molecule a false barrier to landing. The model has only the film's own surface and buries free carbon only where a quantity says so, so it can miss the decomposition that ends a real window. It assumes that by-products never return, so that an uphill cycle can run, that a dose of Si or B limits itself, and that just one layer of a compound film can react in a cycle, and mixes freely. It also assumes that H and a co-reactant's own species don't crowd the precursor's, though in DFT's layers they do. Many windows rest on that, so a note gives rev-vdW-DF2's value with shared crowding where it differs. Each cycle has its own list of steps, whose choice can change a carbon-bearing precursor's growth hundreds of times, and decide whether there is any. A full layer can jam, since a step's products need their whole size in it, which can give a false lack of growth. Growth can be very sensitive to those sizes: making one residue 7% smaller cut one cycle's a hundredfold, and giving fragments that differ only in H their own sizes, in place of one, moved some onsets by over 200 K, in several functionals alike. Growth counts as the film's where it's near its composition, the precursor doesn't go on depositing with its residues, and no one foreign solid stays favoured, with over one atom a nm² of its foreign elements on the face, through all the doses (in unlimited growth, the precursor's) of the last cycle, or of most of the last ones where they swing. One usually is after some dose, so a real film may be impure. Growth doesn't count as self-limited where a longer dose of the precursor, or of a co-reactant with Al or Zn, was found to raise the deposit steeply, to several layers. All four functionals put every checked deposition from a halide, a carbonyl or RuO4 too far uphill, by about half of its enthalpy's mean size, so a lack of growth, or etching, may be false even where they agree. This model missed our pass mark against published processes (70% of each outcome right, and temperatures within 50 K, better than guessing their median and 75% in order). So did an earlier version, whose cases guided its changes. It ran at its own doses, on flat faces, and is fitted to no case, but wasn't built blind to any. Growth counted, self-limited or not, at any temperature that the paper tried, unless one foreign solid stayed favoured. The figures are rev-vdW-DF2's. Its new cases are too few for a pass. Of 6 processes that grew the metal, it grew it in 3, but all of those are just old cases with one more dose. In 6 that grew an oxide or a nitride, it grew no metal, but nothing else either. For 7 precursors, its temperatures of decomposition were a mean 219 K from the published ones (42% of the absolute temperature; +162 K with its sign), or 120 K (23%; +40 K) if their carbon can become graphite, against 85 K for guessing their median. Many of the published ones are only upper bounds, and one is disputed. On the old cases, which are no test of the changes, it grew the metal in 19 of the 24 that did (RPBE in 4, and rev-vdW-DF2 in 2 if every adsorbate crowds every other), and wrongly in 3 of the 11 that didn't. It was off by 78 K (16%; +58 K) in 18 lowest reported temperatures of growth, against 47 K for guessing, and by 267 K (50%; +255 K) in 8 of decomposition, or 126 K (24%; +37 K) with graphite, against 86 K. Temperatures outside 50 to 650 °C count as those ends, and without graphite 9 of the 15 precursors didn't decompose below 650 °C. Most of the processes that grew the metal burn the ligands of Ru, Rh or Ir, and none confirms the model's growth from a chloride, or of a silicide or an aluminide. The model also missed our pass mark on published processes for Co, Cu, Ni, Pt, W and four nitrides, with no silicide or aluminide among them. They were listed beforehand, but the model was then changed after runs on closely related cycles, and a few weren't calculated. In rev-vdW-DF2 it grew the metal in 13 of 15 that did (7 if every adsorbate crowds every other, and 4 in RPBE), though two of those were only a Cu precursor's own decomposition. The count stayed at 13 until more of nitrogen's steps were added, which made it 14, but that came after these results had been seen, so the gain is no test. It grew the metal in just 2 of 12 more that had been set aside as poorer tests. It grew a conducting nitride in 2 of 10 that did, and only from 450 °C. Of 28 that gave an oxide, another nitride or nothing, it wrongly grew the conductor in 11 (4 with that crowding), and nothing in 14. With O₂ or O₃ as the only co-reactant, all 12 processes of Co, Cu, Ni and W really gave oxides, but it gave the metal in 7. It was off by a mean 122 K (23% of the absolute temperature; +89 K with its sign) in 11 lowest reported temperatures of growth, most of all on the nitrides, against 79 K for guessing their median. In 11 temperatures of decomposition, many only bounds and none on Cu or Ni, it was off by 264 K (51%; +264 K), or 135 K (26%; +84 K) with graphite, against 66 K. Those figures count as 650 °C the 2 that didn't grow below that, and the 7 that didn't decompose (1 with graphite)."], "members": [{"member": "CoSi(100)", "note": "With shared crowding, 423 K. Any metal from the precursor by itself grows at this compound face's rates, though it would soon cover the face, so such growth may be false. The precursor's carbon has no sink in the model's main runs, so any that stays shuts the face, and limits the growth by assumption. A lack of deposition by the precursor alone, or a window's upper end, is therefore no sign that it's stable. In the other limit, if its carbon can also become graphite with no barrier, which may be too easy, the precursor alone first goes on depositing at 200 °C in rev-vdW-DF2. Only bare C atoms and chains become graphite, so any other fragments can jam the face, and delay that by over 100 K.", "rev-vdW-DF2": 398.0, "r²SCAN+rVV10": 423.0, "optB88-vdW": 398.0, "RPBE": 398.0}, {"member": "CoSi₂(110)", "note": "None up to 923 K in RPBE. Perhaps lower in rev-vdW-DF2, r²SCAN+rVV10 and optB88-vdW. The precursor's carbon has no sink in the model's main runs, so any that stays shuts the face, and limits the growth by assumption. A lack of deposition by the precursor alone, or a window's upper end, is therefore no sign that it's stable. In the other limit, if its carbon can also become graphite with no barrier, which may be too easy, the precursor alone first goes on depositing at 475 °C in rev-vdW-DF2. Only bare C atoms and chains become graphite, so any other fragments can jam the face, and delay that by over 100 K.", "rev-vdW-DF2": 323.0, "r²SCAN+rVV10": 323.0, "optB88-vdW": 323.0}, {"member": "CoSi₂(111)", "note": "None up to 923 K in RPBE. Perhaps lower in rev-vdW-DF2, r²SCAN+rVV10 and optB88-vdW. Any metal from the precursor by itself grows at this compound face's rates, though it would soon cover the face, so such growth may be false. The precursor's carbon has no sink in the model's main runs, so any that stays shuts the face, and limits the growth by assumption. A lack of deposition by the precursor alone, or a window's upper end, is therefore no sign that it's stable. In the other limit, if its carbon can also become graphite with no barrier, which may be too easy, the precursor alone first goes on depositing at 250 °C in rev-vdW-DF2. Only bare C atoms and chains become graphite, so any other fragments can jam the face, and delay that by over 100 K.", "rev-vdW-DF2": 323.0, "r²SCAN+rVV10": 323.0, "optB88-vdW": 323.0}], "agreement": {"margin": 25.0, "all methods but RPBE": {"on_each_member's_sign": {"agree": 3, "disagree": 0}, "on_each_pair's_order": {"agree": 2, "disagree": 0, "too_close_to_tell": 1}}, "all methods": {"on_each_member's_sign": {"agree": 3, "disagree": 0}, "on_each_pair's_order": {"agree": 2, "disagree": 0, "too_close_to_tell": 1}}, "r²SCAN+rVV10 against rev-vdW-DF2": {"on_each_member's_sign": {"agree": 3, "disagree": 0}, "on_each_pair's_order": {"agree": 2, "disagree": 0, "too_close_to_tell": 1}, "mean_difference": 8.33, "mean_absolute_difference_as_percent_of_the_mean_size": 2.4, "mean_absolute_difference_in_changes_between_members_as_percent_of_their_mean_size": 33.3}, "optB88-vdW against rev-vdW-DF2": {"on_each_member's_sign": {"agree": 3, "disagree": 0}, "on_each_pair's_order": {"agree": 2, "disagree": 0, "too_close_to_tell": 1}, "mean_difference": 0.0, "mean_absolute_difference_as_percent_of_the_mean_size": 0.0, "mean_absolute_difference_in_changes_between_members_as_percent_of_their_mean_size": 0.0}}}, {"quantity": "the lowest temperature at which the precursor by itself goes on depositing if its carbon can also become graphite with no barrier, in K", "methods_and_checks": ["Our own mean-field simulations of thermal ALD on one face of the film, every 25 °C from 50 to 650 °C, with rate constants from plane-wave DFT: rev-vdW-DF2's structures and vibrations, and each functional's single points. Doses are 10 Pa of the precursor for 2 s and 100 Pa of each co-reactant for 10 s. optB88-vdW is close kin to rev-vdW-DF2, and RPBE has no dispersion, which can give a molecule a false barrier to landing. The model has only the film's own surface and buries free carbon only where a quantity says so, so it can miss the decomposition that ends a real window. It assumes that by-products never return, so that an uphill cycle can run, that a dose of Si or B limits itself, and that just one layer of a compound film can react in a cycle, and mixes freely. It also assumes that H and a co-reactant's own species don't crowd the precursor's, though in DFT's layers they do. Many windows rest on that, so a note gives rev-vdW-DF2's value with shared crowding where it differs. Each cycle has its own list of steps, whose choice can change a carbon-bearing precursor's growth hundreds of times, and decide whether there is any. A full layer can jam, since a step's products need their whole size in it, which can give a false lack of growth. Growth can be very sensitive to those sizes: making one residue 7% smaller cut one cycle's a hundredfold, and giving fragments that differ only in H their own sizes, in place of one, moved some onsets by over 200 K, in several functionals alike. Growth counts as the film's where it's near its composition, the precursor doesn't go on depositing with its residues, and no one foreign solid stays favoured, with over one atom a nm² of its foreign elements on the face, through all the doses (in unlimited growth, the precursor's) of the last cycle, or of most of the last ones where they swing. One usually is after some dose, so a real film may be impure. Growth doesn't count as self-limited where a longer dose of the precursor, or of a co-reactant with Al or Zn, was found to raise the deposit steeply, to several layers. All four functionals put every checked deposition from a halide, a carbonyl or RuO4 too far uphill, by about half of its enthalpy's mean size, so a lack of growth, or etching, may be false even where they agree. This model missed our pass mark against published processes (70% of each outcome right, and temperatures within 50 K, better than guessing their median and 75% in order). So did an earlier version, whose cases guided its changes. It ran at its own doses, on flat faces, and is fitted to no case, but wasn't built blind to any. Growth counted, self-limited or not, at any temperature that the paper tried, unless one foreign solid stayed favoured. The figures are rev-vdW-DF2's. Its new cases are too few for a pass. Of 6 processes that grew the metal, it grew it in 3, but all of those are just old cases with one more dose. In 6 that grew an oxide or a nitride, it grew no metal, but nothing else either. For 7 precursors, its temperatures of decomposition were a mean 219 K from the published ones (42% of the absolute temperature; +162 K with its sign), or 120 K (23%; +40 K) if their carbon can become graphite, against 85 K for guessing their median. Many of the published ones are only upper bounds, and one is disputed. On the old cases, which are no test of the changes, it grew the metal in 19 of the 24 that did (RPBE in 4, and rev-vdW-DF2 in 2 if every adsorbate crowds every other), and wrongly in 3 of the 11 that didn't. It was off by 78 K (16%; +58 K) in 18 lowest reported temperatures of growth, against 47 K for guessing, and by 267 K (50%; +255 K) in 8 of decomposition, or 126 K (24%; +37 K) with graphite, against 86 K. Temperatures outside 50 to 650 °C count as those ends, and without graphite 9 of the 15 precursors didn't decompose below 650 °C. Most of the processes that grew the metal burn the ligands of Ru, Rh or Ir, and none confirms the model's growth from a chloride, or of a silicide or an aluminide. The model also missed our pass mark on published processes for Co, Cu, Ni, Pt, W and four nitrides, with no silicide or aluminide among them. They were listed beforehand, but the model was then changed after runs on closely related cycles, and a few weren't calculated. In rev-vdW-DF2 it grew the metal in 13 of 15 that did (7 if every adsorbate crowds every other, and 4 in RPBE), though two of those were only a Cu precursor's own decomposition. The count stayed at 13 until more of nitrogen's steps were added, which made it 14, but that came after these results had been seen, so the gain is no test. It grew the metal in just 2 of 12 more that had been set aside as poorer tests. It grew a conducting nitride in 2 of 10 that did, and only from 450 °C. Of 28 that gave an oxide, another nitride or nothing, it wrongly grew the conductor in 11 (4 with that crowding), and nothing in 14. With O₂ or O₃ as the only co-reactant, all 12 processes of Co, Cu, Ni and W really gave oxides, but it gave the metal in 7. It was off by a mean 122 K (23% of the absolute temperature; +89 K with its sign) in 11 lowest reported temperatures of growth, most of all on the nitrides, against 79 K for guessing their median. In 11 temperatures of decomposition, many only bounds and none on Cu or Ni, it was off by 264 K (51%; +264 K), or 135 K (26%; +84 K) with graphite, against 66 K. Those figures count as 650 °C the 2 that didn't grow below that, and the 7 that didn't decompose (1 with graphite)."], "members": [{"member": "CoSi(100)", "note": "With shared crowding, 423 K. Any metal from the precursor by itself grows at this compound face's rates, though it would soon cover the face, so such growth may be false. The precursor's carbon has no sink in the model's main runs, so any that stays shuts the face, and limits the growth by assumption. A lack of deposition by the precursor alone, or a window's upper end, is therefore no sign that it's stable. In the other limit, if its carbon can also become graphite with no barrier, which may be too easy, the precursor alone first goes on depositing at 200 °C in rev-vdW-DF2. Only bare C atoms and chains become graphite, so any other fragments can jam the face, and delay that by over 100 K.", "rev-vdW-DF2": 473.0, "optB88-vdW": 473.0, "RPBE": 523.0}, {"member": "CoSi₂(110)", "note": "No temperature can be given in RPBE. With shared crowding, none. The precursor's carbon has no sink in the model's main runs, so any that stays shuts the face, and limits the growth by assumption. A lack of deposition by the precursor alone, or a window's upper end, is therefore no sign that it's stable. In the other limit, if its carbon can also become graphite with no barrier, which may be too easy, the precursor alone first goes on depositing at 475 °C in rev-vdW-DF2. Only bare C atoms and chains become graphite, so any other fragments can jam the face, and delay that by over 100 K.", "rev-vdW-DF2": 748.0, "r²SCAN+rVV10": 798.0, "optB88-vdW": 723.0}, {"member": "CoSi₂(111)", "note": "No temperature can be given in RPBE. With shared crowding, 548 K. Any metal from the precursor by itself grows at this compound face's rates, though it would soon cover the face, so such growth may be false. The precursor's carbon has no sink in the model's main runs, so any that stays shuts the face, and limits the growth by assumption. A lack of deposition by the precursor alone, or a window's upper end, is therefore no sign that it's stable. In the other limit, if its carbon can also become graphite with no barrier, which may be too easy, the precursor alone first goes on depositing at 250 °C in rev-vdW-DF2. Only bare C atoms and chains become graphite, so any other fragments can jam the face, and delay that by over 100 K.", "rev-vdW-DF2": 523.0, "optB88-vdW": 573.0}]}, {"quantity": "the width of the film's window of self-limited growth up to 400 °C, in K (25 for each temperature in it)", "methods_and_checks": ["Our own mean-field simulations of thermal ALD on one face of the film, every 25 °C from 50 to 650 °C, with rate constants from plane-wave DFT: rev-vdW-DF2's structures and vibrations, and each functional's single points. Doses are 10 Pa of the precursor for 2 s and 100 Pa of each co-reactant for 10 s. optB88-vdW is close kin to rev-vdW-DF2, and RPBE has no dispersion, which can give a molecule a false barrier to landing. The model has only the film's own surface and buries free carbon only where a quantity says so, so it can miss the decomposition that ends a real window. It assumes that by-products never return, so that an uphill cycle can run, that a dose of Si or B limits itself, and that just one layer of a compound film can react in a cycle, and mixes freely. It also assumes that H and a co-reactant's own species don't crowd the precursor's, though in DFT's layers they do. Many windows rest on that, so a note gives rev-vdW-DF2's value with shared crowding where it differs. Each cycle has its own list of steps, whose choice can change a carbon-bearing precursor's growth hundreds of times, and decide whether there is any. A full layer can jam, since a step's products need their whole size in it, which can give a false lack of growth. Growth can be very sensitive to those sizes: making one residue 7% smaller cut one cycle's a hundredfold, and giving fragments that differ only in H their own sizes, in place of one, moved some onsets by over 200 K, in several functionals alike. Growth counts as the film's where it's near its composition, the precursor doesn't go on depositing with its residues, and no one foreign solid stays favoured, with over one atom a nm² of its foreign elements on the face, through all the doses (in unlimited growth, the precursor's) of the last cycle, or of most of the last ones where they swing. One usually is after some dose, so a real film may be impure. Growth doesn't count as self-limited where a longer dose of the precursor, or of a co-reactant with Al or Zn, was found to raise the deposit steeply, to several layers. All four functionals put every checked deposition from a halide, a carbonyl or RuO4 too far uphill, by about half of its enthalpy's mean size, so a lack of growth, or etching, may be false even where they agree. This model missed our pass mark against published processes (70% of each outcome right, and temperatures within 50 K, better than guessing their median and 75% in order). So did an earlier version, whose cases guided its changes. It ran at its own doses, on flat faces, and is fitted to no case, but wasn't built blind to any. Growth counted, self-limited or not, at any temperature that the paper tried, unless one foreign solid stayed favoured. The figures are rev-vdW-DF2's. Its new cases are too few for a pass. Of 6 processes that grew the metal, it grew it in 3, but all of those are just old cases with one more dose. In 6 that grew an oxide or a nitride, it grew no metal, but nothing else either. For 7 precursors, its temperatures of decomposition were a mean 219 K from the published ones (42% of the absolute temperature; +162 K with its sign), or 120 K (23%; +40 K) if their carbon can become graphite, against 85 K for guessing their median. Many of the published ones are only upper bounds, and one is disputed. On the old cases, which are no test of the changes, it grew the metal in 19 of the 24 that did (RPBE in 4, and rev-vdW-DF2 in 2 if every adsorbate crowds every other), and wrongly in 3 of the 11 that didn't. It was off by 78 K (16%; +58 K) in 18 lowest reported temperatures of growth, against 47 K for guessing, and by 267 K (50%; +255 K) in 8 of decomposition, or 126 K (24%; +37 K) with graphite, against 86 K. Temperatures outside 50 to 650 °C count as those ends, and without graphite 9 of the 15 precursors didn't decompose below 650 °C. Most of the processes that grew the metal burn the ligands of Ru, Rh or Ir, and none confirms the model's growth from a chloride, or of a silicide or an aluminide. The model also missed our pass mark on published processes for Co, Cu, Ni, Pt, W and four nitrides, with no silicide or aluminide among them. They were listed beforehand, but the model was then changed after runs on closely related cycles, and a few weren't calculated. In rev-vdW-DF2 it grew the metal in 13 of 15 that did (7 if every adsorbate crowds every other, and 4 in RPBE), though two of those were only a Cu precursor's own decomposition. The count stayed at 13 until more of nitrogen's steps were added, which made it 14, but that came after these results had been seen, so the gain is no test. It grew the metal in just 2 of 12 more that had been set aside as poorer tests. It grew a conducting nitride in 2 of 10 that did, and only from 450 °C. Of 28 that gave an oxide, another nitride or nothing, it wrongly grew the conductor in 11 (4 with that crowding), and nothing in 14. With O₂ or O₃ as the only co-reactant, all 12 processes of Co, Cu, Ni and W really gave oxides, but it gave the metal in 7. It was off by a mean 122 K (23% of the absolute temperature; +89 K with its sign) in 11 lowest reported temperatures of growth, most of all on the nitrides, against 79 K for guessing their median. In 11 temperatures of decomposition, many only bounds and none on Cu or Ni, it was off by 264 K (51%; +264 K), or 135 K (26%; +84 K) with graphite, against 66 K. Those figures count as 650 °C the 2 that didn't grow below that, and the 7 that didn't decompose (1 with graphite)."], "members": [{"member": "CoSi(100)", "note": "Any metal from the precursor by itself grows at this compound face's rates, though it would soon cover the face, so such growth may be false. The precursor's carbon has no sink in the model's main runs, so any that stays shuts the face, and limits the growth by assumption. A lack of deposition by the precursor alone, or a window's upper end, is therefore no sign that it's stable. In the other limit, if its carbon can also become graphite with no barrier, which may be too easy, the precursor alone first goes on depositing at 200 °C in rev-vdW-DF2. Only bare C atoms and chains become graphite, so any other fragments can jam the face, and delay that by over 100 K. Growth counts as self-limited at 375 to 650 °C in RPBE, though it's unlimited at a lower temperature. Only thresholds tell the two apart, so it may still rise in step with the dose. In rev-vdW-DF2 at 325 to 400 °C a dose converts or removes nearly all of the main solid in the one layer within reach, so with a deeper reach it might go on.", "rev-vdW-DF2": 0.0, "r²SCAN+rVV10": 0.0, "optB88-vdW": 0.0, "RPBE": 0.0}, {"member": "CoSi₂(110)", "note": "The precursor's carbon has no sink in the model's main runs, so any that stays shuts the face, and limits the growth by assumption. A lack of deposition by the precursor alone, or a window's upper end, is therefore no sign that it's stable. In the other limit, if its carbon can also become graphite with no barrier, which may be too easy, the precursor alone first goes on depositing at 475 °C in rev-vdW-DF2. Only bare C atoms and chains become graphite, so any other fragments can jam the face, and delay that by over 100 K.", "rev-vdW-DF2": 0.0, "r²SCAN+rVV10": 0.0, "optB88-vdW": 0.0, "RPBE": 0.0}, {"member": "CoSi₂(111)", "note": "Any metal from the precursor by itself grows at this compound face's rates, though it would soon cover the face, so such growth may be false. The precursor's carbon has no sink in the model's main runs, so any that stays shuts the face, and limits the growth by assumption. A lack of deposition by the precursor alone, or a window's upper end, is therefore no sign that it's stable. In the other limit, if its carbon can also become graphite with no barrier, which may be too easy, the precursor alone first goes on depositing at 250 °C in rev-vdW-DF2. Only bare C atoms and chains become graphite, so any other fragments can jam the face, and delay that by over 100 K. In rev-vdW-DF2 at 400 °C a dose converts or removes nearly all of the main solid in the one layer within reach, so with a deeper reach it might go on.", "rev-vdW-DF2": 0.0, "r²SCAN+rVV10": 0.0, "optB88-vdW": 0.0, "RPBE": 0.0}], "agreement": {"margin": 25.0, "all methods but RPBE": {"on_each_member's_sign": {"agree": 0, "disagree": 0, "too_close_to_tell": 3}, "on_each_pair's_order": {"agree": 0, "disagree": 0, "too_close_to_tell": 3}}, "all methods": {"on_each_member's_sign": {"agree": 0, "disagree": 0, "too_close_to_tell": 3}, "on_each_pair's_order": {"agree": 0, "disagree": 0, "too_close_to_tell": 3}}, "r²SCAN+rVV10 against rev-vdW-DF2": {"on_each_member's_sign": {"agree": 0, "disagree": 0, "too_close_to_tell": 3}, "on_each_pair's_order": {"agree": 0, "disagree": 0, "too_close_to_tell": 3}, "mean_difference": 0.0, "mean_absolute_difference_as_percent_of_the_mean_size": null, "mean_absolute_difference_in_changes_between_members_as_percent_of_their_mean_size": null}, "optB88-vdW against rev-vdW-DF2": {"on_each_member's_sign": {"agree": 0, "disagree": 0, "too_close_to_tell": 3}, "on_each_pair's_order": {"agree": 0, "disagree": 0, "too_close_to_tell": 3}, "mean_difference": 0.0, "mean_absolute_difference_as_percent_of_the_mean_size": null, "mean_absolute_difference_in_changes_between_members_as_percent_of_their_mean_size": null}, "RPBE against rev-vdW-DF2": {"on_each_member's_sign": {"agree": 0, "disagree": 0, "too_close_to_tell": 3}, "on_each_pair's_order": {"agree": 0, "disagree": 0, "too_close_to_tell": 3}, "mean_difference": 0.0, "mean_absolute_difference_as_percent_of_the_mean_size": null, "mean_absolute_difference_in_changes_between_members_as_percent_of_their_mean_size": null}}}]}